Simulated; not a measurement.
{"formula": "La2EuSi2", "space_group": "P4/mbm", "property": "Bader charges", "method": {"name": "r²SCAN, with Bader's analysis of the density", "program": "our DFT code", "known_error": "In our tests on over 100 crystals, our DFT code's and VASP's mean charges of an element differed by 0.01 e in the median, and by about 0.3 e at most, in perchlorates, where our DFT code's match a calculation with all the electrons."}, "notes": ["A Bader charge is not an oxidation state: in a salt it's usually smaller, and in an alloy it also counts how the atoms share the space.", "Our own script averages the atoms' charges, and gives any maximum of the density on a bond between two like atoms of a non-metal or metalloid to those atoms.", "Electrons between the atoms, as in an electride, count as an atom's unless the density has a maximum there.", "The remaining notes are on the crystal's structure and ground state.", "r²SCAN puts Eu's filled 4f levels too high, which narrows the gap of a compound of divalent Eu or closes it, and its volume can be 5% too small.", "r²SCAN can choose the wrong magnetic order in a metal."], "values": {"mean_charges_e": {"La": 1.17, "Eu": 0.79, "Si": -1.56}, "mean_basin_volumes_Å3": {"La": 26.9, "Eu": 26.2, "Si": 30.6}}, "structure": {"cell": {"a": 7.899, "c": 4.52}, "sites": [["La", "4g", 0.1773, 0.6773, 0], ["Eu", "2b", 0, 0, 0.5], ["Si", "4h", 0.392, 0.892, 0.5]], "relaxed_in": "r²SCAN", "starting_structure": "a guess, made by putting other elements into another crystal's structure, and relaxing or resizing it with learned potentials"}, "ground_state": {"method": "r²SCAN", "program": "our DFT code", "energy_above_hull_meV_per_atom": 0, "magnetic_order": "antiferromagnetic"}, "run_times": {"this_property": ["Our DFT code, r²SCAN single point with Bader charges (10 atoms, 384 k-points, spin-polarised): 56 s on 16 vCPUs (Intel Xeon)."]}}